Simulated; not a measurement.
{"material": "amorphous Si₅₈Y₃₇Al₅ oxynitride with 23% N", "family": "silicate, aluminate and oxynitride glasses", "design": {"Al": 5, "Mg": 0, "Sr": 0, "La": 0, "Y": 37, "Sc": 0, "Ta": 0, "Ti": 0, "nitrogen": 23}, "nominal_atomic_percent": {"Si": 22.26, "Y": 14.2, "Al": 1.92, "O": 47.45, "N": 14.17}, "method": "One small cell of this glass, which a learned potential quenched from the melt. r²SCAN in the DFT code relaxed the atoms without spin, in a cell whose volume the potential had set, and HSE06 was run on the result. A gap lies between a cell's highest filled and lowest empty levels at Γ, so tail and defect states count. The formation energy is from the elements' crystals and O₂ and N₂ molecules, with no correction. The quench is many orders of magnitude faster than any real melt's, and the glass has no hydrogen or pores, so a deposited film may be denser or lighter. This composition may crystallise, unmix or lose nitrogen when it is really melted.", "check_against_measurements": "None of these values has been checked against measurements.", "atoms_in_the_cell": {"Al": 1, "N": 12, "O": 38, "Si": 19, "Y": 11}, "shows_crystalline_order": false, "formation_energy_ev_per_atom": -2.747, "r2scan_gap_ev": 4.025, "hse06_gap_ev": 4.916, "relaxation": {"converged": true, "steps": 8, "energy_change_ev": -0.127, "largest_force_left_ev_per_angstrom": 0.024}, "structure_from_the_learned_potential": {"cubic_cell_side_angstrom": 10.194, "positions_angstrom": {"Al": [[0.554, 1.723, 4.03]], "N": [[7.668, 1.426, 4.911], [6.115, 8.575, 9.606], [1.849, 5.264, 2.212], [6.442, 3.861, 0.039], [5.778, 8.856, 5.383], [1.702, 2.534, 7.23], [3.919, 2.951, 8.959], [2.23, 0.999, 3.85], [9.144, 3.682, 6.358], [7.222, 0.998, 1.926], [7.548, 0.263, 8.045], [4.152, 0.177, 8.196]], "O": [[9.684, 2.554, 8.732], [3.394, 3.61, 3.885], [7.018, 4.243, 4.777], [4.07, 1.68, 5.606], [8.683, 7.989, 8.136], [1.416, 4.452, 9.083], [3.821, 3.518, 1.271], [10.16, 3.57, 0.972], [9.659, 0.793, 3.059], [8.151, 7.444, 5.514], [6.899, 5.588, 8.059], [3.023, 8.259, 5.752], [0.456, 9.706, 8.022], [2.682, 0.844, 0.291], [0.716, 8.019, 2.255], [4.812, 9.54, 1.978], [5.283, 1.312, 0.279], [4.974, 6.315, 5.435], [4.775, 5.442, 2.527], [6.593, 2.827, 6.865], [7.277, 6.312, 0.665], [0.7, 8.993, 5.444], [9.256, 5.518, 2.475], [4.836, 1.681, 3.034], [0.316, 3.379, 3.575], [7.998, 9.253, 3.765], [3.238, 4.917, 7.349], [8.977, 5.003, 9.294], [1.417, 6.637, 4.387], [3.16, 7.65, 2.534], [8.852, 9.168, 10.153], [3.526, 8.249, 9.93], [0.094, 1.321, 5.847], [4.284, 5.582, 9.897], [0.705, 7.494, 9.69], [0.937, 6.778, 6.942], [4.465, 7.685, 7.636], [6.856, 7.156, 3.156]], "Si": [[4.612, 7.771, 5.966], [4.681, 4.015, 10.155], [1.479, 7.612, 5.653], [5.549, 0.778, 1.875], [3.426, 4.504, 2.508], [10.033, 8.627, 9.018], [3.593, 1.978, 4.064], [7.55, 9.042, 8.95], [3.879, 1.28, 9.516], [8.07, 0.721, 3.377], [7.022, 8.088, 4.512], [0.302, 4.429, 2.376], [4.626, 8.838, 8.848], [7.294, 5.228, 9.614], [1.772, 6.888, 2.811], [10.153, 3.887, 9.598], [2.586, 3.622, 8.086], [0.039, 2.579, 7.011], [7.724, 3.008, 5.633]], "Y": [[5.018, 7.391, 1.27], [2.514, 6.592, 8.773], [8.923, 5.938, 6.928], [7.493, 1.746, 9.895], [8.99, 9.671, 6.235], [6.934, 4.974, 2.723], [5.338, 4.661, 6.692], [2.463, 9.715, 1.974], [2.213, 0.418, 6.411], [5.856, 0.76, 6.489], [8.812, 7.701, 1.869]]}}, "structure_relaxed_by_dft": {"cubic_cell_side_angstrom": 10.194, "positions_angstrom": {"Al": [[0.555, 1.735, 4.023]], "N": [[7.663, 1.435, 4.927], [6.096, 8.551, 9.597], [1.871, 5.264, 2.204], [6.45, 3.864, 0.023], [5.803, 8.85, 5.402], [1.707, 2.54, 7.221], [3.932, 2.938, 8.947], [2.224, 1.011, 3.867], [9.139, 3.692, 6.368], [7.207, 1.022, 1.95], [7.534, 0.286, 8.068], [4.151, 0.161, 8.198]], "O": [[9.692, 2.536, 8.742], [3.366, 3.612, 3.865], [7.023, 4.238, 4.777], [4.06, 1.708, 5.602], [8.657, 8.018, 8.078], [1.415, 4.423, 9.1], [3.821, 3.502, 1.261], [10.18, 3.542, 0.991], [9.644, 0.827, 3.063], [8.147, 7.392, 5.465], [6.924, 5.625, 8.058], [3.04, 8.309, 5.724], [0.474, 9.683, 8.03], [2.707, 0.853, 0.315], [0.719, 7.99, 2.276], [4.807, 9.548, 1.98], [5.302, 1.293, 0.274], [4.938, 6.308, 5.432], [4.777, 5.441, 2.52], [6.576, 2.855, 6.865], [7.282, 6.311, 0.649], [0.692, 9.004, 5.422], [9.276, 5.513, 2.464], [4.815, 1.68, 3.029], [0.32, 3.4, 3.588], [8.002, 9.265, 3.779], [3.22, 4.919, 7.375], [8.981, 4.976, 9.312], [1.466, 6.63, 4.4], [3.181, 7.652, 2.547], [8.826, 9.143, 10.137], [3.504, 8.235, 9.93], [0.072, 1.334, 5.868], [4.294, 5.568, 9.9], [0.621, 7.439, 9.699], [0.973, 6.829, 6.951], [4.43, 7.672, 7.631], [6.852, 7.177, 3.112]], "Si": [[4.612, 7.771, 5.963], [4.691, 4.0, 10.152], [1.506, 7.641, 5.645], [5.537, 0.787, 1.877], [3.442, 4.494, 2.494], [10.008, 8.598, 8.994], [3.586, 1.991, 4.066], [7.523, 9.045, 8.942], [3.891, 1.266, 9.512], [8.064, 0.735, 3.396], [7.026, 8.09, 4.49], [0.324, 4.432, 2.379], [4.6, 8.819, 8.844], [7.308, 5.227, 9.605], [1.799, 6.884, 2.822], [10.155, 3.862, 9.614], [2.591, 3.614, 8.097], [0.046, 2.595, 7.011], [7.716, 3.013, 5.654]], "Y": [[5.032, 7.382, 1.258], [2.497, 6.571, 8.812], [8.939, 5.949, 6.894], [7.517, 1.736, 9.89], [8.986, 9.684, 6.237], [6.918, 4.955, 2.751], [5.323, 4.688, 6.723], [2.492, 9.74, 2.004], [2.213, 0.426, 6.391], [5.837, 0.794, 6.506], [8.839, 7.66, 1.818]]}}, "run_times": ["a learned potential's quench at 7 K/ps in LAMMPS, 4 melts to a run, 4 runs (399 to 401 atoms): 4,493 to 4,525 s each on 4 vCPUs (AMD EPYC).", "a learned potential's quench of 6 small cells in LAMMPS (78 atoms): 238 s on 4 vCPUs (AMD EPYC).", "r²SCAN relaxation, 6 runs (78 to 81 atoms): 26 to 62 s each on 16 vCPUs (AMD EPYC, Intel Xeon).", "r²SCAN single point, 6 runs (78 to 81 atoms): 9 to 22 s each on 16 vCPUs (AMD EPYC, Intel Xeon).", "HSE06 single point, 6 runs (78 to 81 atoms): 28 to 82 s each on 16 vCPUs (AMD EPYC, Intel Xeon)."]}